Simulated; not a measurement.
{"series": "Competing phases: perovskite AGeO₃, stress-free", "what_changes": "A", "about": "These values are gathered from the members' own records, and the series may have further members that aren't given here. A pair of members is compared in the methods that have both. The methods disagree on it if two put it in opposite orders, each by more than any stated margin, and it's otherwise too close to tell if one is within that margin. Signs are counted likewise. A percentage is null where the mean size is within the margin. Agreement between methods doesn't show that they're right.", "quantities": [{"quantity": "the ilmenite-type phase's energy over the perovskite one's, in meV per formula unit", "methods_and_checks": ["DFT in VASP at 0 K, in small ordered cells, from structures that the learned potential PET-MAD proposed. Each functional has its own relaxations, but for HSE06, which is on the r²SCAN+rVV10 structures. For such cells it has no check against measurements."], "members": [{"member": "Ca", "r²SCAN+rVV10": 154.0, "PBEsol": 27.2, "LDA": 123.9, "HSE06": -2.5}, {"member": "Sr", "r²SCAN+rVV10": 505.9, "PBEsol": 307.5, "LDA": 448.2, "HSE06": 310.1}], "agreement": {"margin": 1.5, "all methods": {"on_each_member's_sign": {"agree": 1, "disagree": 1}, "on_each_pair's_order": {"agree": 1, "disagree": 0}}, "PBEsol against r²SCAN+rVV10": {"on_each_member's_sign": {"agree": 2, "disagree": 0}, "on_each_pair's_order": {"agree": 1, "disagree": 0}, "mean_difference": -163.0, "mean_absolute_difference_as_percent_of_the_mean_size": 49.3, "mean_absolute_difference_in_changes_between_members_as_percent_of_their_mean_size": 20.3}, "LDA against r²SCAN+rVV10": {"on_each_member's_sign": {"agree": 2, "disagree": 0}, "on_each_pair's_order": {"agree": 1, "disagree": 0}, "mean_difference": -43.9, "mean_absolute_difference_as_percent_of_the_mean_size": 13.3, "mean_absolute_difference_in_changes_between_members_as_percent_of_their_mean_size": 7.8}, "HSE06 against r²SCAN+rVV10": {"on_each_member's_sign": {"agree": 1, "disagree": 1}, "on_each_pair's_order": {"agree": 1, "disagree": 0}, "mean_difference": -176.0, "mean_absolute_difference_as_percent_of_the_mean_size": 53.4, "mean_absolute_difference_in_changes_between_members_as_percent_of_their_mean_size": 11.2}}}, {"quantity": "the 4H hexagonal phase's energy over the perovskite one's, in meV per formula unit", "methods_and_checks": ["DFT in VASP at 0 K, in small ordered cells, from structures that the learned potential PET-MAD proposed. Each functional has its own relaxations, but for HSE06, which is on the r²SCAN+rVV10 structures. For such cells it has no check against measurements."], "members": [{"member": "Ca", "r²SCAN+rVV10": 335.3, "PBEsol": 243.2, "LDA": 342.6, "HSE06": 211.4}, {"member": "Sr", "r²SCAN+rVV10": 105.2, "PBEsol": 61.0, "LDA": 150.4, "HSE06": 35.8}], "agreement": {"margin": 1.5, "all methods": {"on_each_member's_sign": {"agree": 2, "disagree": 0}, "on_each_pair's_order": {"agree": 1, "disagree": 0}}, "PBEsol against r²SCAN+rVV10": {"on_each_member's_sign": {"agree": 2, "disagree": 0}, "on_each_pair's_order": {"agree": 1, "disagree": 0}, "mean_difference": -68.2, "mean_absolute_difference_as_percent_of_the_mean_size": 30.9, "mean_absolute_difference_in_changes_between_members_as_percent_of_their_mean_size": 20.8}, "LDA against r²SCAN+rVV10": {"on_each_member's_sign": {"agree": 2, "disagree": 0}, "on_each_pair's_order": {"agree": 1, "disagree": 0}, "mean_difference": 26.3, "mean_absolute_difference_as_percent_of_the_mean_size": 11.9, "mean_absolute_difference_in_changes_between_members_as_percent_of_their_mean_size": 16.5}, "HSE06 against r²SCAN+rVV10": {"on_each_member's_sign": {"agree": 2, "disagree": 0}, "on_each_pair's_order": {"agree": 1, "disagree": 0}, "mean_difference": -96.7, "mean_absolute_difference_as_percent_of_the_mean_size": 43.9, "mean_absolute_difference_in_changes_between_members_as_percent_of_their_mean_size": 23.7}}}, {"quantity": "the defect-pyrochlore phase's energy over the perovskite one's, in meV per formula unit", "methods_and_checks": ["DFT in VASP at 0 K, in small ordered cells, from structures that the learned potential PET-MAD proposed. Each functional has its own relaxations, but for HSE06, which is on the r²SCAN+rVV10 structures. For such cells it has no check against measurements."], "members": [{"member": "Ca", "r²SCAN+rVV10": 1399.6, "PBEsol": 1211.0, "LDA": 1299.4, "HSE06": 1252.0}, {"member": "Sr", "r²SCAN+rVV10": 1568.9, "PBEsol": 1348.4, "LDA": 1456.6, "HSE06": 1406.3}], "agreement": {"margin": 1.5, "all methods": {"on_each_member's_sign": {"agree": 2, "disagree": 0}, "on_each_pair's_order": {"agree": 1, "disagree": 0}}, "PBEsol against r²SCAN+rVV10": {"on_each_member's_sign": {"agree": 2, "disagree": 0}, "on_each_pair's_order": {"agree": 1, "disagree": 0}, "mean_difference": -205.0, "mean_absolute_difference_as_percent_of_the_mean_size": 13.8, "mean_absolute_difference_in_changes_between_members_as_percent_of_their_mean_size": 18.8}, "LDA against r²SCAN+rVV10": {"on_each_member's_sign": {"agree": 2, "disagree": 0}, "on_each_pair's_order": {"agree": 1, "disagree": 0}, "mean_difference": -106.0, "mean_absolute_difference_as_percent_of_the_mean_size": 7.2, "mean_absolute_difference_in_changes_between_members_as_percent_of_their_mean_size": 7.1}, "HSE06 against r²SCAN+rVV10": {"on_each_member's_sign": {"agree": 2, "disagree": 0}, "on_each_pair's_order": {"agree": 1, "disagree": 0}, "mean_difference": -155.0, "mean_absolute_difference_as_percent_of_the_mean_size": 10.4, "mean_absolute_difference_in_changes_between_members_as_percent_of_their_mean_size": 8.9}}}]}